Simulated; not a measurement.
{"material": "F-43m InSb(110) on Cmce P(010)", "family": "junctions of semiconductors and insulators", "design": {"substrate": "P", "film": "InSb", "fit": 1}, "method": "One abrupt interface between two stoichiometric slabs in vacuum, at 0 K, with the film strained to the substrate. Indices are on the axes of each space group's standard setting. Each crystal was relaxed beforehand in r²SCAN+rVV10 in VASP. The learned potential PET-MAD ranked its faces and endings, and with D3 chose the arrangement, and but for magnetic metals and some other magnets set the film's thinning and inner displacements and each slab's far face, which DFT holds as they are. r²SCAN+rVV10 in our DFT code (PAW, 480 eV, dipole correction) relaxed up to 6 Å on each side of the interface, and the same atoms of each slab alone, for up to three pairs of endings. The values are those of the pair with the highest work of separation less the cost of its two cuts, which is the potential's less what the bare slabs gain in DFT. Band edges are those of the unstrained bulk crystals in HSE06, plus any spin–orbit shift from r²SCAN in VASP, lined up by the atoms' potentials in each slab's middle, and followed to the interface along any field there.", "check_against_measurements": {"summary": "The valence offsets were compared with published measurements on 103 pairs, whatever face was measured, and the conduction offsets on 40, many of them derived from measured gaps. They were 0.91 and 0.93 eV off (root mean square). Half of the valence offsets were within 0.38 eV, but 19 missed by over 1 eV, and the worst by 3.9 eV. Sorted afterwards, those with a face that is said to be made neutral by a partly filled plane, or with a warning of a field, did no better than predicting no change, and those with a gap of over 6 eV were about 1.2 eV off. The work and the dipole are unchecked. About a fifth of the library was added after this comparison: most of its magnets, ordered alloys and semimetals, every crystal of over 24 atoms, and those with Pr, Nd or a noble gas.", "properties": {"valence offset": {"bar": "missed, with a mean error in a change of 0.92 eV, against a bar of 0.35 and 1.76 for predicting no change", "least_change_taken_as_resolved": "0.95 eV"}, "conduction offset": {"bar": "missed, with a mean error in a change of 0.70 eV, against a bar of 0.35 and 1.42 for predicting no change", "least_change_taken_as_resolved": "0.95 eV"}}}, "known_limit": "Our DFT code often warns that a k-mesh, which is shifted off Γ, lacks the crystal's symmetry. For 107 bulk crystals with that warning, the HSE06 gaps were within 0.1 eV of VASP's. Its effect on the slabs is untested.", "warnings": ["Nothing tests how far the two crystals would react in time, or whether this interface could be grown. Other faces, endings or oxygen contents can give very different values."], "caution": "Some of these results are doubtful; see the notes after them.", "substrate": {"formula": "P", "space_group": "Cmce", "lattice_lengths_A": [3.287, 10.659, 4.484], "face": "(010)", "cells_in_the_ending": 1, "outer_planes_before_relaxing": "P₂, P₂ at 2.1 Å", "hse06_gap_eV": 0.39, "r2scan_rvv10_gap_without_spin_orbit_coupling_eV": 0.01, "spin_orbit_coupling_included": false, "bare_ionisation_energy_eV": 4.67, "bare_electron_affinity_eV": 4.27}, "film": {"formula": "InSb", "space_group": "F-43m", "lattice_lengths_A": [6.528, 6.528, 6.528], "face": "(110)", "cells_in_the_ending": 1, "outer_planes_before_relaxing": "InSb, InSb at 2.3 Å", "on_the_relaxed_bare_face": "each element's outermost atom lies at a depth of 0.0 Å for Sb and 0.9 Å for In", "note": "The lattice lengths are the unstrained crystal's, and the bare levels the strained film's.", "hse06_gap_eV": 0.09, "r2scan_rvv10_gap_without_spin_orbit_coupling_eV": 0.09, "spin_orbit_coupling_included": true, "bare_ionisation_energy_eV": 4.56, "bare_electron_affinity_eV": 4.47}, "fit": "1 cell of InSb(110) on 2 of P(010), with [1-10] along [001], in 29.5 Å² and 60 atoms; the film is strained by +0.7% and −2.9% in the plane and +0.5% along its normal", "values": {"valence_offset_eV": -0.12, "conduction_offset_eV": -0.43, "work_of_separation_J_per_m2": 0.27, "shortest_distance_across_A": 3.41, "interface_dipole_eV": -0.23, "alignment": "a broken gap (type III), with the lower conduction edge in InSb and the higher valence edge in P"}, "standard_errors": {"valence_offset_eV": 0.2, "conduction_offset_eV": 0.2, "interface_dipole_eV": 0.2}, "definitions": {"valence_offset_eV": "The film's valence edge less the substrate's.", "conduction_offset_eV": "The film's conduction edge less the substrate's.", "work_of_separation_J_per_m2": "The energy to part the interface into two relaxed slabs, with the film still strained.", "shortest_distance_across_A": "The shortest distance between an atom of the substrate and one of the film.", "interface_dipole_eV": "How far joining raises the film's levels against the substrate's, from where a common vacuum level puts them.", "standard_errors": "Rough allowances for tied endings, a field in a slab, charge in r²SCAN's bands or a semimetal's gap on the k-mesh. They aren't statistical, and leave out the method's own error."}, "search": ["the learned potential PET-MAD, with D3's dispersion, relaxed 32 placings, and has a work of separation of 0.26 J/m² for this one", "P ends, before relaxing and in one cell of its face, in P₂, P₂ at 2.1 Å", "InSb ends, before relaxing and in one cell of its face, in InSb, InSb at 2.3 Å"], "other_endings": [], "bonding": "shortest distance across 3.41 Å (Sb–P, the film's atom first); contacts within 1.17 times their covalent radii and 0.7 Å of both atoms' shortest: none", "structure": {"cell_A": [[0.0, 4.484, 0.0], [-6.574, 0.0, 0.0], [0.0, 0.0, 61.44]], "symbols": "P P P P P P P P P P P P P P P P P P P P P P P P P P P P P P P P P P P P P P P P In Sb In Sb In Sb In Sb In Sb In Sb In Sb In Sb In Sb In Sb", "substrate_atoms": 40, "positions_from_the_learned_potential_A": [[-1.65, 1.89, 6.76], [-3.3, 0.44, 6.75], [-1.65, 2.67, 8.85], [-3.3, 4.14, 8.85], [-3.29, 1.85, 12.07], [-1.64, 0.39, 12.07], [-3.29, 2.63, 14.18], [-1.64, 4.1, 14.18], [-1.64, 1.85, 17.4], [-3.29, 0.39, 17.4], [-1.64, 2.63, 19.51], [-3.29, 4.1, 19.51], [-3.29, 1.85, 22.73], [-1.64, 0.39, 22.73], [-3.29, 2.63, 24.84], [-1.64, 4.1, 24.84], [-1.63, 1.97, 28.05], [-3.28, 0.51, 28.01], [-1.64, 2.74, 30.15], [-3.27, 4.23, 30.11], [-4.94, 1.89, 6.76], [-0.01, 0.44, 6.75], [-4.94, 2.67, 8.85], [-0.01, 4.14, 8.85], [0.0, 1.85, 12.07], [-4.93, 0.39, 12.07], [0.0, 2.63, 14.18], [-4.93, 4.1, 14.18], [-4.93, 1.85, 17.4], [0.0, 0.39, 17.4], [-4.93, 2.63, 19.51], [0.0, 4.1, 19.51], [0.0, 1.85, 22.73], [-4.93, 0.39, 22.73], [0.0, 2.63, 24.84], [-4.93, 4.1, 24.84], [-4.92, 1.97, 28.07], [-6.56, 0.5, 28.04], [-4.91, 2.76, 30.18], [-6.57, 4.22, 30.14], [-0.18, 4.18, 53.85], [-5.34, 1.94, 54.69], [-4.0, 1.94, 52.17], [-2.31, 4.18, 52.07], [-0.66, 4.17, 49.78], [-5.55, 1.93, 49.78], [-3.94, 1.93, 47.46], [-2.26, 4.17, 47.46], [-0.66, 4.17, 45.15], [-5.55, 1.93, 45.15], [-3.94, 1.93, 42.83], [-2.26, 4.17, 42.83], [-0.66, 4.17, 40.51], [-5.55, 1.93, 40.51], [-3.94, 1.93, 38.19], [-2.26, 4.17, 38.19], [-0.72, 4.16, 35.81], [-5.6, 1.92, 35.9], [-3.53, 1.97, 34.04], [-2.06, 4.21, 33.31]], "relaxed_positions_A": [[-1.65, 1.89, 6.76], [-3.3, 0.44, 6.75], [-1.65, 2.67, 8.85], [-3.3, 4.14, 8.85], [-3.29, 1.85, 12.07], [-1.64, 0.39, 12.07], [-3.29, 2.63, 14.18], [-1.64, 4.1, 14.18], [-1.64, 1.85, 17.4], [-3.29, 0.39, 17.4], [-1.64, 2.63, 19.51], [-3.29, 4.1, 19.51], [-3.29, 1.85, 22.73], [-1.64, 0.39, 22.73], [-3.29, 2.63, 24.84], [-1.64, 4.1, 24.84], [-1.62, 1.95, 28.04], [-3.27, 0.48, 28.01], [-1.63, 2.71, 30.17], [-3.27, 4.2, 30.13], [-4.94, 1.89, 6.76], [-0.01, 0.44, 6.75], [-4.94, 2.67, 8.85], [-0.01, 4.14, 8.85], [0.0, 1.85, 12.07], [-4.93, 0.39, 12.07], [0.0, 2.63, 14.18], [-4.93, 4.1, 14.18], [-4.93, 1.85, 17.4], [0.0, 0.39, 17.4], [-4.93, 2.63, 19.51], [0.0, 4.1, 19.51], [0.0, 1.85, 22.73], [-4.93, 0.39, 22.73], [0.0, 2.63, 24.84], [-4.93, 4.1, 24.84], [-4.92, 1.95, 28.08], [-6.56, 0.47, 28.04], [-4.91, 2.73, 30.19], [-6.56, 4.2, 30.17], [-0.2, 4.2, 53.88], [-5.36, 1.96, 54.72], [-4.02, 1.96, 52.2], [-2.33, 4.2, 52.1], [-0.68, 4.2, 49.82], [-5.57, 1.96, 49.82], [-3.96, 1.95, 47.5], [-2.29, 4.2, 47.5], [-0.68, 4.2, 45.18], [-5.57, 1.96, 45.18], [-3.96, 1.95, 42.86], [-2.29, 4.2, 42.86], [-0.68, 4.2, 40.54], [-5.57, 1.96, 40.54], [-3.96, 1.95, 38.23], [-2.29, 4.2, 38.23], [-0.75, 4.2, 35.84], [-5.62, 1.96, 35.93], [-3.54, 2.0, 34.07], [-2.07, 4.25, 33.32]], "largest_force_eV_per_A": 0.03}, "notes_on_the_results": {"warnings": ["r²SCAN all but closes P's gap, so its edges are less sure.", "r²SCAN inverts InSb's bands, at least with spin–orbit coupling, so its shifts are those of its p and s levels at Γ, which were told apart once beforehand. Its edges are less sure for that.", "In r²SCAN's narrower gaps the two crystals' bands overlap, so charge that passes between them may make the offsets too small."]}, "run_times": ["structure search with the learned potential PET-MAD and D3 (60 atoms): 234 s on 16 vCPUs (AMD EPYC).", "r²SCAN+rVV10 potentials and edges of a bulk crystal in our DFT code, 2 runs (2 to 4 atoms): 5 to 6 s each on 16 vCPUs (AMD EPYC).", "HSE06 band edges of a bulk crystal in our DFT code, 2 runs (2 to 4 atoms): 6 to 7 s each on 16 vCPUs (AMD EPYC).", "r²SCAN+rVV10 relaxation of a slab in our DFT code, 3 runs (20 to 60 atoms): 50 to 144 s each on 16 vCPUs (AMD EPYC, Intel Xeon).", "r²SCAN+rVV10 single point of a slab in our DFT code, 3 runs (20 to 60 atoms): 17 to 41 s each on 16 vCPUs (AMD EPYC)."]}